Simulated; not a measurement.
{"title": "Cl dissolved in Ti₃SiC₂, between its sites and at its vacancies", "series": ["Cl in conducting carbides, at vacancies", "Cl in conducting carbides, between the sites", "Light impurities in Ti₃SiC₂, at C vacancies", "Light impurities in Ti₃SiC₂, at Si vacancies", "Light impurities in Ti₃SiC₂, at Ti vacancies", "Light impurities in Ti₃SiC₂, between the sites"], "method": "Plane-wave PAW DFT in VASP 6.6.1, in a neutral periodic cell of the ideal crystal, of fixed size, with no spin–orbit coupling. The supercells have no spin, though PBEsol tested the guest's main structures for a moment. The learned potentials PET-OMat-S 1.0 and PET-MAD-S 1.6 proposed structures and shaped the optimiser's steps, and give none of the values. r²SCAN relaxed them with quicker settings: a coarse 2×2×2 k-mesh, a smearing of 0.2 eV, a cutoff of 400 eV, and softer PAW datasets, some with fewer semicore shells. Those also gave the guest's force constants, by central differences with the host held still. Its final energies are single points at 500 eV, with the recommended or harder datasets, on a 5×5×4 mesh in the coarse mesh's density (Harris's energy), extrapolated from a smearing of 0.1 eV to none. For those each structure was given any symmetry that it had within 0.1 Å, and stretched to those datasets' lattice, which was relaxed at 800 eV. r²SCAN+rVV10, PBEsol and RPBE gave single points at those structures on the coarse mesh, stretched to each one's own lattice (for r²SCAN+rVV10 only to first order, by the pressure), and take r²SCAN's correction for the mesh and its force constants. Each relaxed its own gases and elements.", "search": "Each potential relaxed the guest from starts all over the crystal and within 2.8 Å of each vacancy, and shook the lowest forms. Forms with a neighbour of another element in the vacancy, and the guest at that neighbour's site, were also sought. r²SCAN screened the unlike low ones by single points, and relaxed the likeliest. A lower form can be missed, and the guest meets no other defect or guest. Twenty random cases were searched again, harder and from another seed but with the same potentials. They gave no lower interstitial, and one trap that was 0.04 eV lower. ", "definitions": "A solution energy is that of putting one guest atom in the crystal, in the lowest form found, and is positive where that costs energy. It's static unless it has the zero-point energies, of the guest and the gas alone. At a vacancy the guest may take the empty site or lie beside it, and the removed atom joins its own pure element (diamond; diamond-cubic Si; hexagonal close-packed Ti), so those energies are lower in a crystal that is poor in that element, and the sites are not for one equilibrium. A binding energy is that gained when an interstitial guest meets a vacancy that is already there. A solubility is the guests per host atom in equilibrium with 1 bar of each named gas, for an ideal gas and guests that don't meet. Above about −2 it only says how far the guest's activity must fall for the solution to be dilute, and any compound that the guest forms with the host would cap it. Values at a temperature count the guest's own harmonic vibrations and its equivalent places, but not the host's vibrations, expansion, melting or changes of phase, which can be worth a decade or two. A relaxation volume is the defect's swelling of the crystal at a fixed shape: the rise in the cell's pressure times its volume, over the bulk modulus for an even scaling of the perfect crystal. A free crystal's can differ much where the crystal is anisotropic or its atoms shift under pressure, and a small one even in sign. The strain energy is roughly what the even swelling would release, and hasn't been taken off.", "known_errors": "We found no sound measurement for this sort of guest and host, so these values are unchecked. In tests, a still finer mesh moved solution and binding energies by up to 0.07 eV (6%) in eight cases, harder datasets at 600 eV by up to 0.04 eV (1%) in six, and a self-consistent density moved five solution energies by up to 0.03 eV (1%). Seventeen metals' vacancies were within 3% of a second program's. The fine mesh's own correction can be 0.6 eV (20 to 60%), so the other methods, which borrow it, aren't wholly independent. The cell's size wasn't tested. Relaxation volumes come from the coarse mesh, and were up to 12% off for five interstitials, and probably about 20% for copper's vacancy, though one doubtful test gave 50%.", "doubts": ["Some of these results are doubtful; see the notes after them."], "host": {"name": "Ti₃SiC₂", "structure": "layered MAX phase", "space_group": "P6_3/mmc (194)", "r²SCAN lattice constants, Å": [3.07, 3.07, 17.682], "r²SCAN bulk modulus, under a uniform stretch with no relaxation, GPa": 207, "supercell": "192 sites, about 12 Å or more from their images", "formation energy, eV per atom": {"r²SCAN": -0.96, "r²SCAN+rVV10": -0.98, "PBEsol": -0.92, "RPBE": -0.85}, "r²SCAN mean Bader charges, e": {"Ti": 1.59, "Si": -1.03, "C": -1.88}}, "forms": {"as an interstitial": {"solution energy, eV": {"from Cl₂ gas": {"static": {"r²SCAN": 1.04, "r²SCAN+rVV10": 0.91, "PBEsol": 1.19, "RPBE": 1.56}, "with zero-point energies": {"r²SCAN": 1.05, "r²SCAN+rVV10": 0.92, "PBEsol": 1.2, "RPBE": 1.58}}, "from HCl, leaving H₂": {"static": {"r²SCAN": 2.01, "r²SCAN+rVV10": 1.87, "PBEsol": 2.12, "RPBE": 2.47}, "with zero-point energies": {"r²SCAN": 1.99, "r²SCAN+rVV10": 1.86, "PBEsol": 2.11, "RPBE": 2.46}}}, "agreement": "r²SCAN, r²SCAN+rVV10, PBEsol and RPBE put the static solution energy from Cl₂ gas from 0.91 to 1.56 eV, a spread of 62% of r²SCAN's value.", "log₁₀ of the solubility in this form": {"under Cl₂": {"100 °C": {"r²SCAN": -18.4, "r²SCAN+rVV10": -16.7, "PBEsol": -20.5, "RPBE": -25.5}, "400 °C": {"r²SCAN": -12.0, "r²SCAN+rVV10": -11.0, "PBEsol": -13.1, "RPBE": -16.0}, "800 °C": {"r²SCAN": -9.0, "r²SCAN+rVV10": -8.3, "PBEsol": -9.7, "RPBE": -11.4}}, "under HCl and H₂": {"100 °C": {"r²SCAN": -31.7, "r²SCAN+rVV10": -29.9, "PBEsol": -33.2, "RPBE": -38.0}, "400 °C": {"r²SCAN": -19.6, "r²SCAN+rVV10": -18.5, "PBEsol": -20.4, "RPBE": -23.0}, "800 °C": {"r²SCAN": -13.8, "r²SCAN+rVV10": -13.2, "PBEsol": -14.4, "RPBE": -16.0}}}, "r²SCAN's lowest form": {"form": "The guest is on a site of Si, 0.07 Å from its centre. Site with no atom of its own within 0.7 Å: Si (3.0 Å from the guest). An atom of Si (3.4 Å from the guest) lies off the sites, or shares one. An atom of Si (3.8 Å from the guest) lies off the sites, or shares one.", "guest's nearest atoms' distances, Å": {"Ti": [2.67, 2.67, 2.7, 2.7, 2.74, 2.74], "Si": [3.24, 3.28, 3.28, 3.3, 3.38, 3.46]}, "guest's Bader charge, e": -0.9, "guest's Bader volume, Å³": 20.4, "quanta of the guest's vibrations, meV": [14, 24, 26], "relaxation volume, Å³": 11.8, "strain energy of the fixed cell, eV": 0.04, "atoms around the guest (x y z from it, Å)": "Ti -1.50 0.93 2.01; Ti -1.50 0.93 -2.01; Ti 0.07 -1.83 1.98; Ti 0.07 -1.83 -1.98; Ti 1.65 0.91 1.99; Ti 1.65 0.91 -1.99; Si -1.47 -2.88 0.00; Si 1.78 2.76 0.00; Si 3.28 0.03 0.00; Si 1.70 -2.83 0.00; Si -2.97 1.63 0.00; Si -1.28 3.21 0.00"}}, "at the C vacancy": {"lone vacancy's formation energy, eV": {"r²SCAN": 2.69, "r²SCAN+rVV10": 2.74, "PBEsol": 2.41, "RPBE": 2.25}, "solution energy, with the making of the vacancy, eV": {"from Cl₂ gas": {"static": {"r²SCAN": 1.92, "r²SCAN+rVV10": 1.73, "PBEsol": 1.52, "RPBE": 2.27}, "with zero-point energies": {"r²SCAN": 1.97, "r²SCAN+rVV10": 1.79, "PBEsol": 1.57, "RPBE": 2.32}}, "from HCl, leaving H₂": {"static": {"r²SCAN": 2.89, "r²SCAN+rVV10": 2.7, "PBEsol": 2.46, "RPBE": 3.18}, "with zero-point energies": {"r²SCAN": 2.91, "r²SCAN+rVV10": 2.72, "PBEsol": 2.48, "RPBE": 3.2}}}, "binding energy, eV": {"static": {"r²SCAN": 1.81, "r²SCAN+rVV10": 1.92, "PBEsol": 2.08, "RPBE": 1.54}, "with zero-point energies": {"r²SCAN": 1.78, "r²SCAN+rVV10": 1.88, "PBEsol": 2.04, "RPBE": 1.5}}, "agreement": "r²SCAN, r²SCAN+rVV10, PBEsol and RPBE put the static binding energy from 1.54 to 2.08 eV, a spread of 30% of r²SCAN's value.", "log₁₀ of the vacancies per host atom that would trap half of the guests": {"100 °C": {"r²SCAN": -23.3, "r²SCAN+rVV10": -24.7, "PBEsol": -26.9, "RPBE": -19.7}, "400 °C": {"r²SCAN": -12.5, "r²SCAN+rVV10": -13.3, "PBEsol": -14.5, "RPBE": -10.5}, "800 °C": {"r²SCAN": -7.5, "r²SCAN+rVV10": -7.9, "PBEsol": -8.7, "RPBE": -6.2}}, "in r²SCAN": {"form": "The guest is on a site of C, 0.05 Å from its centre.", "guest's nearest atoms' distances, Å": {"Ti": [2.29, 2.29, 2.29, 2.36, 2.36, 2.36]}, "guest's Bader charge, e": -1.01, "guest's Bader volume, Å³": 15.6, "quanta of the guest's vibrations, meV": [44, 47, 47], "relaxation volume, Å³": 8.8, "strain energy of the fixed cell, eV": 0.02, "atoms around the guest (x y z from it, Å)": "Ti 1.69 -0.98 -1.20; Ti 0.00 1.95 -1.20; Ti -1.69 -0.98 -1.20; Ti 1.65 0.95 1.40; Ti -1.65 0.95 1.40; Ti 0.00 -1.90 1.40; C 1.54 -2.67 0.04; C -1.54 2.67 0.04; C -3.08 0.00 0.04; C -1.54 -2.67 0.04; C 3.08 0.00 0.04; C 1.54 2.67 0.04; C 1.54 -0.89 2.61; C 0.00 1.78 2.61; C -1.54 -0.89 2.61"}}, "at the Si vacancy": {"lone vacancy's formation energy, eV": {"r²SCAN": 2.0, "r²SCAN+rVV10": 2.18, "PBEsol": 2.43, "RPBE": 1.91}, "solution energy, with the making of the vacancy, eV": {"from Cl₂ gas": {"static": {"r²SCAN": 0.0, "r²SCAN+rVV10": -0.1, "PBEsol": 0.26, "RPBE": 0.57}, "with zero-point energies": {"r²SCAN": 0.02, "r²SCAN+rVV10": -0.09, "PBEsol": 0.27, "RPBE": 0.58}}, "from HCl, leaving H₂": {"static": {"r²SCAN": 0.98, "r²SCAN+rVV10": 0.87, "PBEsol": 1.19, "RPBE": 1.48}, "with zero-point energies": {"r²SCAN": 0.96, "r²SCAN+rVV10": 0.85, "PBEsol": 1.18, "RPBE": 1.46}}}, "binding energy, eV": {"static": {"r²SCAN": 3.04, "r²SCAN+rVV10": 3.19, "PBEsol": 3.36, "RPBE": 2.91}, "with zero-point energies": {"r²SCAN": 3.03, "r²SCAN+rVV10": 3.18, "PBEsol": 3.36, "RPBE": 2.91}}, "agreement": "r²SCAN, r²SCAN+rVV10, PBEsol and RPBE put the static binding energy from 2.91 to 3.36 eV, a spread of 15% of r²SCAN's value.", "log₁₀ of the vacancies per host atom that would trap half of the guests": {"100 °C": {"r²SCAN": -40.9, "r²SCAN+rVV10": -43.0, "PBEsol": -45.3, "RPBE": -39.2}, "400 °C": {"r²SCAN": -22.7, "r²SCAN+rVV10": -23.8, "PBEsol": -25.1, "RPBE": -21.7}, "800 °C": {"r²SCAN": -14.2, "r²SCAN+rVV10": -14.9, "PBEsol": -15.7, "RPBE": -13.6}}, "in r²SCAN": {"form": "The guest is on a site of Si, 0.0 Å from its centre.", "guest's nearest atoms' distances, Å": {"Ti": [2.68, 2.68, 2.68, 2.68, 2.68, 2.68], "Si": [3.3, 3.3, 3.3, 3.3, 3.3, 3.3]}, "guest's Bader charge, e": -0.9, "guest's Bader volume, Å³": 20.0, "quanta of the guest's vibrations, meV": [16, 26, 26], "relaxation volume, Å³": 2.3, "strain energy of the fixed cell, eV": 0.0, "atoms around the guest (x y z from it, Å)": "Ti 0.00 -1.82 1.97; Ti -1.58 0.91 1.97; Ti 1.58 0.91 1.97; Ti 0.00 -1.82 -1.97; Ti -1.58 0.91 -1.97; Ti 1.58 0.91 -1.97; Si 1.65 -2.85 0.00; Si -1.65 2.85 0.00; Si -3.30 0.00 0.00; Si -1.65 -2.85 0.00; Si 3.30 0.00 0.00; Si 1.65 2.85 0.00"}}, "at the Ti vacancy": {"site": "Ti has 2 kinds of site, and its lowest vacancy found is on the Wyckoff site 4f with or without the guest.", "lone vacancy's formation energy, eV": {"r²SCAN": 4.92, "r²SCAN+rVV10": 5.08, "PBEsol": 5.09, "RPBE": 4.64}, "solution energy, with the making of the vacancy, eV": {"from Cl₂ gas": {"static": {"r²SCAN": 3.07, "r²SCAN+rVV10": 3.0, "PBEsol": 3.14, "RPBE": 3.39}, "with zero-point energies": {"r²SCAN": 3.1, "r²SCAN+rVV10": 3.02, "PBEsol": 3.17, "RPBE": 3.41}}, "from HCl, leaving H₂": {"static": {"r²SCAN": 4.05, "r²SCAN+rVV10": 3.96, "PBEsol": 4.08, "RPBE": 4.3}, "with zero-point energies": {"r²SCAN": 4.04, "r²SCAN+rVV10": 3.95, "PBEsol": 4.07, "RPBE": 4.29}}}, "binding energy, eV": {"static": {"r²SCAN": 2.88, "r²SCAN+rVV10": 2.99, "PBEsol": 3.13, "RPBE": 2.81}, "with zero-point energies": {"r²SCAN": 2.87, "r²SCAN+rVV10": 2.98, "PBEsol": 3.12, "RPBE": 2.8}}, "agreement": "r²SCAN, r²SCAN+rVV10, PBEsol and RPBE put the static binding energy from 2.81 to 3.13 eV, a spread of 11% of r²SCAN's value.", "log₁₀ of the vacancies per host atom that would trap half of the guests": {"100 °C": {"r²SCAN": -38.6, "r²SCAN+rVV10": -40.0, "PBEsol": -42.0, "RPBE": -37.6}, "400 °C": {"r²SCAN": -21.2, "r²SCAN+rVV10": -22.0, "PBEsol": -23.1, "RPBE": -20.7}, "800 °C": {"r²SCAN": -13.2, "r²SCAN+rVV10": -13.7, "PBEsol": -14.4, "RPBE": -12.9}}, "the lone vacancy, in r²SCAN": "Its lowest form found isn't the plain one. Site with no atom of its own within 0.7 Å: Si (2.7 Å from the emptied site). An atom of Si (0.3 Å from the emptied site) stands on a site of Ti.", "in r²SCAN": {"form": "The guest is on a site of Si, 0.28 Å from its centre. An atom of Si (3.2 Å from the guest) stands on a site of Ti.", "guest's nearest atoms' distances, Å": {"Ti": [2.45, 2.55, 2.55, 2.94, 2.94], "Si": [3.16]}, "guest's Bader charge, e": -0.85, "guest's Bader volume, Å³": 20.3, "quanta of the guest's vibrations, meV": [25, 26, 29], "relaxation volume, Å³": 4.8, "strain energy of the fixed cell, eV": 0.01, "atoms around the guest (x y z from it, Å)": "Ti 0.00 -1.69 -1.78; Ti -1.56 1.03 -1.74; Ti 1.56 1.03 -1.74; Ti -1.59 1.06 2.24; Ti 1.59 1.06 2.24; Si 0.00 -1.74 2.63; Si -3.25 0.22 0.25; Si 3.25 0.22 0.25; C -1.53 -0.76 -2.84; C 1.53 -0.76 -2.84; Si -1.63 2.88 0.24; Si 1.63 2.88 0.24; Si 1.89 -2.78 0.21; Si -1.89 -2.78 0.21; C 0.00 1.91 -2.84"}}}, "notes_on_the_results": {"doubts": ["In the lowest interstitial at least one of the host's atoms has left its own site, which may take a high barrier. The values assume that such an atom stays near, though it may go off altogether and leave the guest with a vacancy. By the quicker settings, the guest in the undisturbed crystal lies about 8.7 eV higher, and would have a higher solution energy, a stronger binding to vacancies and perhaps a lower barrier, by up to that much."]}, "run_times": ["a perfect crystal, relaxed in r²SCAN in VASP, 5 runs (2 to 12 atoms): 68 to 1,081 s each on 32 vCPUs (AMD EPYC, Intel Xeon).", "a perfect crystal, relaxed in PBEsol in VASP, 4 runs (2 to 12 atoms): 35 to 332 s each on 32 vCPUs (AMD EPYC).", "a perfect crystal, relaxed in RPBE in VASP, 4 runs (2 to 12 atoms): 33 to 594 s each on 32 vCPUs (AMD EPYC, Intel Xeon).", "a perfect crystal, relaxed in r²SCAN+rVV10 in VASP, 4 runs (2 to 12 atoms): 68 to 914 s each on 32 vCPUs (AMD EPYC).", "a reference gas, relaxed in r²SCAN in VASP, with its vibrations, 3 runs (2 atoms): 197 to 272 s each on 16 vCPUs (AMD EPYC).", "a reference gas, relaxed in PBEsol in VASP, with its vibrations, 3 runs (2 atoms): 118 to 195 s each on 16 vCPUs (AMD EPYC).", "a reference gas, relaxed in RPBE in VASP, with its vibrations, 3 runs (2 atoms): 90 to 118 s each on 16 vCPUs (AMD EPYC).", "a reference gas, relaxed in r²SCAN+rVV10 in VASP, with its vibrations, 3 runs (2 atoms): 550 to 918 s each on 16 vCPUs (AMD EPYC).", "single points in r²SCAN and r²SCAN+rVV10 in VASP, with Bader charges by critic2, and r²SCAN's levels on the fine mesh, 13 runs (191 to 193 atoms): 6,329 to 16,128 s each on 32 vCPUs (AMD EPYC, Intel Xeon).", "a PBEsol single point in VASP, on the coarse mesh, 13 runs (191 to 193 atoms): 1,390 to 2,932 s each on 16 vCPUs (AMD EPYC, Intel Xeon).", "a RPBE single point in VASP, on the coarse mesh, 13 runs (191 to 193 atoms): 2,540 to 3,687 s each on 16 vCPUs (AMD EPYC, Intel Xeon).", "a search for forms and paths with the learned potential PET-OMat-S 1.0, which only proposes structures (193 atoms): 2,219 s on 8 vCPUs (Intel Xeon).", "a search for forms and paths with the learned potential PET-MAD-S 1.6, which only proposes structures (193 atoms): 1,763 s on 8 vCPUs (Intel Xeon).", "the choice of the next runs, with any further paths from the learned potential PET-OMat-S 1.0, 7 runs: 3 to 784 s each on 4 vCPUs (AMD EPYC, Intel Xeon).", "a r²SCAN single point in VASP, to screen a proposed structure, 67 runs (191 to 193 atoms): 1,329 to 6,713 s each on 16 vCPUs (AMD EPYC, Intel Xeon).", "a r²SCAN relaxation in VASP, with the guest's force constants, 9 runs (192 to 193 atoms): 3,918 to 8,671 s each on 32 vCPUs (AMD EPYC, Intel Xeon).", "a r²SCAN search for a saddle in VASP, with the guest's force constants and a descent to its ends, 7 runs (193 atoms): 4,768 to 34,991 s each on 32 vCPUs (AMD EPYC, Intel Xeon).", "a r²SCAN search for a saddle in VASP, from an elastic band, with the guest's force constants and a descent to its ends (193 atoms): 28,660 s on 32 vCPUs (AMD EPYC).", "the choice of the next runs, with any further paths from the learned potential PET-OMat-S 1.0, 3 runs: 3 to 504 s each on 16 vCPUs (AMD EPYC 9755, Intel Xeon 6975P-C).", "a learned potential's force constants, which shape the optimiser's steps, 2 runs (193 atoms): 58 to 69 s each on 16 vCPUs (Intel Xeon 6975P-C).", "PBEsol single points in VASP, with and without spin, 5 runs (192 to 193 atoms): 3,997 to 6,368 s each on 16 vCPUs (AMD EPYC, Intel Xeon).", "a search for single sites' forms with the learned potential PET-MAD-S 1.6, which only proposes structures, 3 runs (191 atoms): 873 to 1,981 s each on 4 vCPUs (AMD EPYC).", "a search for single sites' forms with the learned potential PET-OMat-S 1.0, which only proposes structures, 7 runs (191 atoms): 42 to 1,196 s each on 4 vCPUs (AMD EPYC).", "a r²SCAN relaxation in VASP, 4 runs (191 atoms): 2,355 to 4,247 s each on 32 vCPUs (AMD EPYC, Intel Xeon).", "a search for the guest's forms at a vacancy with the learned potential PET-OMat-S 1.0, which only proposes structures, 6 runs (192 atoms): 206 to 452 s each on 8 vCPUs (AMD EPYC, Intel Xeon).", "a search for the guest's forms at a vacancy with the learned potential PET-MAD-S 1.6, which only proposes structures, 3 runs (192 atoms): 310 to 596 s each on 8 vCPUs (AMD EPYC, Intel Xeon)."]}